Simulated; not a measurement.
{"formula": "Fr4RhO4", "space_group": "C2/m", "property": "Bader charges", "method": {"name": "r²SCAN+rVV10, with Bader's analysis of the density", "program": "our DFT code", "known_error": "In our tests on over 100 crystals, our DFT code's and VASP's mean charges of an element differed by 0.01 e in the median, and by about 0.3 e at most, in perchlorates, where our DFT code's match a calculation with all the electrons."}, "notes": ["A Bader charge is not an oxidation state: in a salt it's usually smaller, and in an alloy it also counts how the atoms share the space.", "Our own script averages the atoms' charges, and gives any maximum of the density on a bond between two like atoms of a non-metal or metalloid to those atoms.", "The values leave out spin–orbit coupling.", "The remaining notes are on the crystal's structure and ground state.", "Nearly all the compounds of Fr from which the hull is built are copies of like elements' compounds, so a missing competing phase is likelier than usual.", "Without a U, the gap in r²SCAN+rVV10 of a compound with moments on an open d shell can be several times too narrow.", "The magnetic orders were compared without spin–orbit coupling, which is strong on Rh, and can change which is lowest.", "r²SCAN+rVV10 can choose the wrong magnetic order, or give one to a crystal that really has none."], "values": {"mean_charges_e": {"Fr": 0.82, "Rh": 1.26, "O": -1.13}, "mean_basin_volumes_Å3": {"Fr": 36.9, "Rh": 17.9, "O": 15.8}}, "structure": {"cell": {"a": 10.601, "b": 6.759, "c": 6.755, "beta": 109.21}, "sites": [["Fr", "4i", 0.1892, 0, 0.5875], ["Fr", "4i", 0.3885, 0, 0.1666], ["Rh", "2a", 0, 0, 0], ["O", "8j", 0.1091, 0.2003, 0.1746]], "relaxed_in": "r²SCAN+rVV10", "starting_structure": "a guess, made by putting other elements into another crystal's structure, with its cell estimated from like compounds, by learned potentials and a fit to DFT's volumes"}, "ground_state": {"method": "r²SCAN+rVV10", "program": "our DFT code", "energy_above_hull_meV_per_atom": 0, "magnetic_order": "antiferromagnetic"}, "run_times": {"this_property": ["Our DFT code, r²SCAN+rVV10 single point with Bader charges (18 atoms, 90 k-points, spin-polarised): 29 s on 16 vCPUs (AMD EPYC)."]}}